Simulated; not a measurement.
{"formula": "Sr(AsF6)2", "space_group": "I-42d", "property": "effective masses", "method": {"name": "r²SCAN without spin–orbit coupling or phonons, as the bare bands' conductivity masses, averaged over each edge's carriers at 300 K", "program": "The DFT code and BoltzTraP2 26.3.1", "known_error": "We have no test on bands as narrow as its holes', whose masses depend strongly on the functional, and whose real carriers often hop as small polarons, while in our tests the electrons' masses of 12 semiconductors were 8% off HSE06's."}, "notes": ["A carrier's mass is the harmonic mean over directions.", "The distance to the next band is the least at one k-point, among the states within 0.1 eV of the edge.", "Values are capped at 50 mₑ. A heavier mass is only rough, and the interpolation's noise can make it far too light.", "Coordinates of k are in the reciprocal axes of the conventional cell.", "The remaining notes are on the crystal's structure and ground state.", "The gap of a halide in r²SCAN is typically 25 to 35% too narrow, by our tests."], "values": {"electron_mass_mₑ": 1.2, "electron_masses_by_direction_mₑ": {"in the ab plane": 1.2, "along c": 1.1}, "electron_density_of_states_mass_mₑ": 1.1, "effective_density_of_conduction_states_at_300_K_per_cm3": 3e+19, "conduction_bottom_at": "Γ", "distance_to_the_next_conduction_band_eV": 0.5, "hole_mass_mₑ": "over 50", "hole_masses_by_direction_mₑ": {"in the ab plane": "over 50", "along c": "over 50"}, "hole_density_of_states_mass_mₑ": "over 50", "valence_top_at": "zone-boundary point k = (0.5, 0, 0.5)", "distance_to_the_next_valence_band_eV": 0.0}, "structure": {"cell": {"a": 7.994, "c": 16.248}, "sites": [["Sr", "4a", 0, 0, 0], ["As", "8c", 0, 0, 0.2202], ["F", "16e", 0.0506, 0.1398, 0.8601], ["F", "16e", 0.0553, 0.1456, 0.7087], ["F", "16e", 0.0756, 0.2075, 0.2169]], "relaxed_in": "r²SCAN", "starting_structure": "a guess, made by putting other elements into another crystal's structure, and relaxing or resizing it with learned potentials"}, "ground_state": {"method": "r²SCAN", "program": "dft", "energy_above_hull_meV_per_atom": 0, "magnetic_order": "none"}, "notes_on_the_results": {"notes": ["The valence band comes within 0.02 eV of its top at Γ too.", "Holes, whose edge lies at the zone-boundary point k = (0.5, 0, 0.5): 1100 mₑ in the ab plane and 950 along c, with a harmonic mean of 1000. Their band comes within 0.02 eV of that edge at Γ, where the gap counts as direct. Their density-of-states mass, with all bands and valleys, is 52 mₑ. At the edge's own wavevector, the next band lies 0.01 eV lower. Among the states within 0.1 eV of the edge, that vertical distance falls to zero."]}, "run_times": {"this_property": ["r²SCAN single point with band energies, 5 runs (30 atoms, 16 k-points): from 8 s (bands at 20 k-points) to 2.2 min (bands at 320 k-points) on 16 vCPUs (AMD EPYC), summing to 5.2 min.", "BoltzTraP2, band interpolation and Boltzmann transport (30 atoms, 14 bands, 101 irreducible k-points): 4 s on 4 vCPUs (Intel Xeon).", "Together these used 83 vCPU-minutes."]}}